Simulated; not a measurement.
{"series": "Adsorption of CFx on Si(100)-(2×1), with one OH and one H on each dimer, and every OH on the same side of the row", "what_changes": "the number of F", "about": "These values are gathered from the members' own records, and the series may have further members that aren't given here. A pair of members is compared in the methods that have both. The methods disagree on it if two put it in opposite orders, each by more than any stated margin, and it's otherwise too close to tell if one is within that margin. Signs are counted likewise. A percentage is null where the mean size is within the margin. Agreement between methods doesn't show that they're right.", "quantities": [{"quantity": "adsorption energy, in eV", "methods_and_checks": ["Plane-wave PAW DFT, with one adsorbate in a periodic slab's cell. A learned potential proposed the poses, r²SCAN+rVV10 relaxed the best, and the other functionals took its lowest structure, which they relaxed again on metals and left as it was elsewhere, so another form may be lower in them. Each value is for the lowest structure found in which the adsorbate stays whole, counted from the clean slab and the free adsorbate, and is negative for binding. A member that reacted in every start, or in effect in its lowest structure, is missing. Reactions weren't searched for and no barrier was calculated, so a member with no remark on a lower product may be only metastable too. Members can also differ in their cell, as each one's coverage shows, and unlike surfaces in their slab's thickness and in how fully they're ended."], "members": [{"member": "CF", "note": "0.8 per nm²; C bonded to the surface's Si at 1.99 Å, hydrogen-bonded, reaching below the outermost atoms; counted from a metastable form of the clean slab; the search also met a lower product of a reaction, at -3.62 eV in r²SCAN+rVV10; its class is unchecked against measurements", "r²SCAN+rVV10": -1.12, "rev-vdW-DF2": -1.25, "RPBE-D3": -1.01, "HSE06-D3": -0.71, "ωB97M-V": 0.08}, {"member": "CF2", "note": "0.8 per nm²; no bond to the surface; counted from a metastable form of the clean slab; the search also met a lower product of a reaction, at -2.85 eV in r²SCAN+rVV10; its class is unchecked against measurements", "r²SCAN+rVV10": -0.45, "rev-vdW-DF2": -0.41, "RPBE-D3": -0.32, "HSE06-D3": -0.4, "ωB97M-V": -0.37}, {"member": "CF3", "note": "0.8 per nm²; C bonded to the surface's Si at 1.97 Å, with 1 Si–Si bond of the slab opened; counted from a metastable form of the clean slab; the search also met a lower product of a reaction, at -2.25 eV in r²SCAN+rVV10; its class is unchecked against measurements", "r²SCAN+rVV10": -0.93, "rev-vdW-DF2": -0.92, "RPBE-D3": -0.74, "HSE06-D3": -0.83, "ωB97M-V": -1.07}, {"member": "CF4", "note": "0.8 per nm²; hydrogen-bonded; counted from a metastable form of the clean slab; its class is unchecked against measurements", "r²SCAN+rVV10": -0.23, "rev-vdW-DF2": -0.16, "RPBE-D3": -0.09, "HSE06-D3": -0.14, "ωB97M-V": -0.23}], "agreement": {"margin": 0.05, "all methods": {"on_each_member's_sign": {"agree": 3, "disagree": 1}, "on_each_pair's_order": {"agree": 3, "disagree": 3}}, "rev-vdW-DF2 against r²SCAN+rVV10": {"on_each_member's_sign": {"agree": 4, "disagree": 0}, "on_each_pair's_order": {"agree": 6, "disagree": 0}, "mean_difference": -0.0025, "mean_absolute_difference_as_percent_of_the_mean_size": 9.2, "mean_absolute_difference_in_changes_between_members_as_percent_of_their_mean_size": 20.0}, "RPBE-D3 against r²SCAN+rVV10": {"on_each_member's_sign": {"agree": 4, "disagree": 0}, "on_each_pair's_order": {"agree": 6, "disagree": 0}, "mean_difference": 0.143, "mean_absolute_difference_as_percent_of_the_mean_size": 20.9, "mean_absolute_difference_in_changes_between_members_as_percent_of_their_mean_size": 7.9}, "HSE06-D3 against r²SCAN+rVV10": {"on_each_member's_sign": {"agree": 4, "disagree": 0}, "on_each_pair's_order": {"agree": 5, "disagree": 1}, "mean_difference": 0.163, "mean_absolute_difference_as_percent_of_the_mean_size": 23.8, "mean_absolute_difference_in_changes_between_members_as_percent_of_their_mean_size": 34.6}, "ωB97M-V against r²SCAN+rVV10": {"on_each_member's_sign": {"agree": 3, "disagree": 1}, "on_each_pair's_order": {"agree": 3, "disagree": 3}, "mean_difference": 0.285, "mean_absolute_difference_as_percent_of_the_mean_size": 52.0, "mean_absolute_difference_in_changes_between_members_as_percent_of_their_mean_size": 130.2}}}]}